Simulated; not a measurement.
{"formula": "Zr3Mn", "space_group": "Immm", "property": "Bader charges", "method": {"name": "r²SCAN, with Bader's analysis of the density", "program": "our DFT code", "known_error": "In our tests on over 100 crystals, our DFT code's and VASP's mean charges of an element differed by 0.01 e in the median, and by about 0.3 e at most, in perchlorates, where our DFT code's match a calculation with all the electrons."}, "notes": ["A Bader charge is not an oxidation state: in a salt it's usually smaller, and in an alloy it also counts how the atoms share the space.", "Our own script averages the atoms' charges, and gives any maximum of the density on a bond between two like atoms of a non-metal or metalloid to those atoms.", "Electrons between the atoms, as in an electride, count as an atom's unless the density has a maximum there.", "The remaining notes are on the crystal's structure and ground state.", "r²SCAN can give a metal moments that are too large, or that the real one lacks, and can choose the wrong order."], "caution": "The crystal's structure or ground state is in some doubt; see the notes after the results.", "structure": {"cell": {"a": 4.271, "b": 4.402, "c": 9.102}, "sites": [["Zr", "2a", 0, 0, 0], ["Zr", "4j", 0.5, 0, 0.2552], ["Mn", "2c", 0.5, 0.5, 0]], "relaxed_in": "r²SCAN", "starting_structure": "a guess, made by putting other elements into a known structure and scaling its cell"}, "values": {"mean_charges_e": {"Zr": 0.32, "Mn": -0.97}, "mean_basin_volumes_Å3": {"Zr": 20.9, "Mn": 22.8}}, "ground_state": {"method": "r²SCAN", "program": "our DFT code", "energy_above_hull_meV_per_atom": 107, "magnetic_order": "antiferromagnetic"}, "notes_on_the_results": {"notes": ["The remaining notes are on the crystal's structure and ground state.", "The crystal's relaxation moved far from the starting structure.", "Another structure of this formula, one built by analogy with a form of Zr₃Fe, in space group Cmcm, lies 29 meV per atom below the crystal.", "Against the structure on which the magnetic orders were first compared, the lowest one's relaxation strains the crystal by up to 15.5% and shifts atoms by up to 0.09 Å."]}, "run_times": {"this_property": ["Our DFT code, r²SCAN single point with Bader charges (8 atoms, 512 k-points, spin-polarised): 15 s on 16 vCPUs (AMD EPYC)."]}}